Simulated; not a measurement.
{"material": "I-42d CuAlS₂(101) on Cm ScAl₃N₄(010) [wurtzite (11-20)]", "family": "junctions of semiconductors and insulators", "design": {"substrate": "ScAl3N4", "film": "CuAlS2", "fit": 1}, "method": "One abrupt interface between two stoichiometric slabs in vacuum, at 0 K, with the film strained to the substrate. Indices are on the axes of each space group's standard setting. Each crystal was relaxed beforehand in r²SCAN+rVV10 in VASP. The learned potential PET-MAD ranked its faces and endings, and with D3 chose the arrangement, and but for magnetic metals and some other magnets set the film's thinning and inner displacements and each slab's far face, which DFT holds as they are. r²SCAN+rVV10 in our DFT code (PAW, 480 eV, dipole correction) relaxed up to 6 Å on each side of the interface, and the same atoms of each slab alone, for up to three pairs of endings. The values are those of the pair with the highest work of separation less the cost of its two cuts, which is the potential's less what the bare slabs gain in DFT. Band edges are those of the unstrained bulk crystals in HSE06, plus any spin–orbit shift from r²SCAN in VASP, lined up by the atoms' potentials in each slab's middle, and followed to the interface along any field there.", "check_against_measurements": {"summary": "The valence offsets were compared with published measurements on 103 pairs, whatever face was measured, and the conduction offsets on 40, many of them derived from measured gaps. They were 0.91 and 0.93 eV off (root mean square). Half of the valence offsets were within 0.38 eV, but 19 missed by over 1 eV, and the worst by 3.9 eV. Sorted afterwards, those with a face that is said to be made neutral by a partly filled plane, or with a warning of a field, did no better than predicting no change, and those with a gap of over 6 eV were about 1.2 eV off. The work and the dipole are unchecked. About a fifth of the library was added after this comparison: most of its magnets, ordered alloys and semimetals, every crystal of over 24 atoms, and those with Pr, Nd or a noble gas.", "properties": {"valence offset": {"bar": "missed, with a mean error in a change of 0.92 eV, against a bar of 0.35 and 1.76 for predicting no change", "least_change_taken_as_resolved": "0.95 eV"}, "conduction offset": {"bar": "missed, with a mean error in a change of 0.70 eV, against a bar of 0.35 and 1.42 for predicting no change", "least_change_taken_as_resolved": "0.95 eV"}}}, "known_limit": "Our DFT code often warns that a k-mesh, which is shifted off Γ, lacks the crystal's symmetry. For 107 bulk crystals with that warning, the HSE06 gaps were within 0.1 eV of VASP's. Its effect on the slabs is untested.", "warnings": ["ScAl₃N₄ is a small ordered cell, which stands for a crystal whose mixed atoms are usually disordered. Its gap and band edges may differ from a random one's by a few tenths of an eV.", "Nothing tests how far the two crystals would react in time, or whether this interface could be grown. Other faces, endings or oxygen contents can give very different values."], "substrate": {"formula": "ScAl3N4", "space_group": "Cm", "lattice_lengths_A": [11.554, 3.202, 5.592], "face": "(010)", "cells_in_the_ending": 1, "outer_planes_before_relaxing": "ScAl₃N₄, ScAl₃N₄ at 1.6 Å", "on_the_relaxed_bare_face": "each element's outermost atom lies at a depth of 0.0 Å for Sc, 0.1 Å for N and 0.4 Å for Al", "hse06_gap_eV": 5.04, "r2scan_rvv10_gap_without_spin_orbit_coupling_eV": 4.23, "spin_orbit_coupling_included": false, "bare_ionisation_energy_eV": 6.02, "bare_electron_affinity_eV": 0.98}, "film": {"formula": "CuAlS2", "space_group": "I-42d", "lattice_lengths_A": [5.277, 5.277, 10.446], "face": "(101)", "cells_in_the_ending": 1, "outer_planes_before_relaxing": "S, Al at 0.6 Å, S at 1.1 Å, Al at 1.7 Å", "on_the_relaxed_bare_face": "each element's outermost atom lies at a depth of 0.0 Å for S, 1.1 Å for Al and 3.0 Å for Cu", "note": "The lattice lengths are the unstrained crystal's, and the bare levels the strained film's.", "hse06_gap_eV": 3.14, "r2scan_rvv10_gap_without_spin_orbit_coupling_eV": 2.24, "spin_orbit_coupling_included": true, "bare_ionisation_energy_eV": 6.35, "bare_electron_affinity_eV": 3.21}, "fit": "4 cells of CuAlS₂(101) on 2 of ScAl₃N₄(010), with [010] along [101], in 113.1 Å² and 320 atoms; the film is strained by −4.2% and −4.4% in the plane and +4.3% along its normal", "values": {"valence_offset_eV": 1.39, "conduction_offset_eV": -0.52, "work_of_separation_J_per_m2": 1.35, "shortest_distance_across_A": 1.85, "interface_dipole_eV": 1.71, "alignment": "straddling (type I), with the lower conduction edge in CuAlS₂ and the higher valence edge in CuAlS₂"}, "standard_errors": {}, "definitions": {"valence_offset_eV": "The film's valence edge less the substrate's.", "conduction_offset_eV": "The film's conduction edge less the substrate's.", "work_of_separation_J_per_m2": "The energy to part the interface into two relaxed slabs, with the film still strained.", "shortest_distance_across_A": "The shortest distance between an atom of the substrate and one of the film.", "interface_dipole_eV": "How far joining raises the film's levels against the substrate's, from where a common vacuum level puts them."}, "search": ["the learned potential PET-MAD, with D3's dispersion, relaxed 64 placings of 2 pairs of endings, and has a work of separation of 1.37 J/m² for this one", "ScAl₃N₄ ends, before relaxing and in one cell of its face, in ScAl₃N₄, ScAl₃N₄ at 1.6 Å", "CuAlS₂ ends, before relaxing and in one cell of its face, in S, Al at 0.6 Å, S at 1.1 Å, Al at 1.7 Å", "ScAl₃N₄'s indices are on its ordered cell's axes, and its (010) is the (11-20) face of its parent wurtzite"], "other_endings": ["in the same DFT with CuAlS₂ ending in Cu, S at 0.6 Å, Cu at 1.2 Å, S at 1.8 Å, which ranks 0.26 J/m² behind: valence offset +0.78 eV, conduction offset −1.12 eV, dipole +0.89 eV and work of separation 1.08 J/m², with a bare ionisation energy of 6.13 eV for CuAlS₂ and Cu–N nearest across (its joined cell's furthest atom, of Cu, moved 0.64 Å)"], "bonding": "shortest distance across 1.85 Å (Al–N, the film's atom first); contacts within 1.17 times their covalent radii and 0.7 Å of both atoms' shortest: Al–N 3.5 per nm² at 1.85–1.91 Å, S–Al 3.5 per nm² at 2.39–2.63 Å, S–Sc 3.5 per nm² at 2.48–3.10 Å", "structure": {"cell_A": [[0.0, 10.111, 0.0], [-11.184, 0.0, 0.0], [0.0, 0.0, 51.2]], "symbols": "Sc Al Al Al N N N N Sc Al Al Al N N N N Sc Al Al Al N N N N Sc Al Al Al N N N N Sc Al Al Al N N N N Sc Al Al Al N N N N Sc Al Al Al N N N N Sc Al Al Al N N N N Sc Al Al Al N N N N Sc Al Al Al N N N N Sc Al Al Al N N N N Sc Al Al Al N N N N Sc Al Al Al N N N N Sc Al Al Al N N N N Sc Al Al Al N N N N Sc Al Al Al N N N N Sc Al Al Al N N N N Sc Al Al Al N N N N Sc Al Al Al N N N N Sc Al Al Al N N N N Sc Al Al Al N N N N Sc Al Al Al N N N N Sc Al Al Al N N N N Sc Al Al Al N N N N Cu S Cu S Al S Al S Cu S Cu S Al S Al S Cu S Cu S Al S Al S Cu S Cu S Al S Al S Cu S Cu S Al S Al S Cu S Cu S Al S Al S Cu S Cu S Al S Al S Cu S Cu S Al S Al S Cu S Cu S Al S Al S Cu S Cu S Al S Al S Cu S Cu S Al S Al S Cu S Cu S Al S Al S Cu S Cu S Al S Al S Cu S Cu S Al S Al S Cu S Cu S Al S Al S Cu S Cu S Al S Al S", "substrate_atoms": 192, "positions_from_the_learned_potential_A": [[-2.88, 4.99, 6.59], [-1.11, 2.71, 7.17], [-2.58, 0.13, 7.04], [-1.18, 7.66, 7.07], [-0.95, 4.47, 6.87], [-2.73, 1.93, 6.96], [-1.04, 9.41, 6.67], [-2.81, 6.93, 6.95], [-5.57, 10.06, 8.27], [-3.72, 7.6, 8.41], [-5.61, 5.1, 8.36], [-3.76, 2.55, 8.41], [-3.59, 9.51, 8.4], [-5.59, 7.06, 8.42], [-3.86, 4.41, 8.28], [-5.59, 2.03, 8.46], [-2.82, 5.04, 9.94], [-0.91, 2.62, 10.05], [-2.75, 0.04, 10.01], [-0.96, 7.6, 10.04], [-0.82, 4.52, 10.01], [-2.77, 2.01, 10.02], [-1.01, 9.48, 9.94], [-2.81, 7.12, 10.03], [-5.59, 10.11, 11.6], [-3.69, 7.68, 11.6], [-5.56, 5.11, 11.6], [-3.73, 2.54, 11.6], [-3.59, 9.58, 11.6], [-5.55, 7.07, 11.6], [-3.83, 4.41, 11.6], [-5.59, 2.08, 11.6], [-2.79, 5.05, 13.2], [-0.89, 2.63, 13.2], [-2.76, 0.05, 13.2], [-0.93, 7.6, 13.2], [-0.8, 4.53, 13.2], [-2.76, 2.01, 13.2], [-1.04, 9.47, 13.2], [-2.79, 7.13, 13.2], [-5.59, 10.11, 14.8], [-3.69, 7.68, 14.8], [-5.56, 5.11, 14.8], [-3.73, 2.54, 14.8], [-3.59, 9.58, 14.8], [-5.55, 7.07, 14.8], [-3.83, 4.41, 14.8], [-5.59, 2.08, 14.8], [-2.79, 5.05, 16.4], [-0.89, 2.63, 16.4], [-2.76, 0.05, 16.4], [-0.93, 7.6, 16.4], [-0.8, 4.53, 16.4], [-2.76, 2.01, 16.4], [-1.04, 9.47, 16.4], [-2.79, 7.13, 16.4], [-5.59, 10.11, 18.0], [-3.69, 7.68, 18.0], [-5.56, 5.11, 18.0], [-3.73, 2.54, 18.0], [-3.59, 9.58, 18.0], [-5.55, 7.07, 18.0], [-3.83, 4.41, 18.0], [-5.59, 2.08, 18.0], [-2.81, 5.05, 19.64], [-0.91, 2.62, 19.55], [-2.76, 0.04, 19.62], [-0.94, 7.61, 19.59], [-0.81, 4.53, 19.61], [-2.77, 2.01, 19.6], [-1.02, 9.48, 19.66], [-2.79, 7.13, 19.59], [-5.6, 0.01, 21.25], [-3.69, 7.66, 21.17], [-5.55, 5.11, 21.18], [-3.74, 2.54, 21.18], [-3.6, 9.57, 21.26], [-5.53, 7.05, 21.12], [-3.81, 4.43, 21.33], [-5.58, 2.07, 21.08], [-2.84, 5.05, 23.0], [-0.95, 2.55, 22.67], [-2.81, 0.03, 22.9], [-0.94, 7.52, 22.79], [-0.86, 4.42, 22.86], [-2.77, 1.99, 22.79], [-1.11, 9.37, 23.0], [-2.78, 7.1, 22.77], [-5.75, 0.07, 24.52], [-3.76, 7.7, 24.28], [-5.61, 5.14, 24.28], [-3.82, 2.59, 24.31], [-3.69, 9.56, 24.62], [-5.41, 6.93, 24.11], [-3.92, 4.41, 24.79], [-5.47, 1.94, 24.04], [-8.47, 4.99, 6.59], [-6.7, 2.71, 7.17], [-8.17, 0.13, 7.04], [-6.78, 7.66, 7.07], [-6.54, 4.47, 6.87], [-8.33, 1.93, 6.96], [-6.63, 9.41, 6.67], [-8.4, 6.93, 6.95], [-11.16, 10.06, 8.27], [-9.32, 7.6, 8.41], [-0.02, 5.1, 8.36], [-9.35, 2.55, 8.41], [-9.18, 9.51, 8.4], [-11.18, 7.06, 8.42], [-9.46, 4.41, 8.28], [-11.18, 2.03, 8.46], [-8.41, 5.04, 9.94], [-6.5, 2.62, 10.05], [-8.34, 0.04, 10.01], [-6.55, 7.6, 10.04], [-6.41, 4.52, 10.01], [-8.36, 2.01, 10.02], [-6.6, 9.48, 9.94], [-8.4, 7.12, 10.03], [-11.18, 10.11, 11.6], [-9.28, 7.68, 11.6], [-11.15, 5.11, 11.6], [-9.32, 2.54, 11.6], [-9.19, 9.58, 11.6], [-11.14, 7.07, 11.6], [-9.43, 4.41, 11.6], [-11.18, 2.08, 11.6], [-8.39, 5.05, 13.2], [-6.48, 2.63, 13.2], [-8.35, 0.05, 13.2], [-6.53, 7.6, 13.2], [-6.39, 4.53, 13.2], [-8.35, 2.01, 13.2], [-6.63, 9.47, 13.2], [-8.39, 7.13, 13.2], [-11.18, 10.11, 14.8], [-9.28, 7.68, 14.8], [-11.15, 5.11, 14.8], [-9.32, 2.54, 14.8], [-9.19, 9.58, 14.8], [-11.14, 7.07, 14.8], [-9.43, 4.41, 14.8], [-11.18, 2.08, 14.8], [-8.39, 5.05, 16.4], [-6.48, 2.63, 16.4], [-8.35, 0.05, 16.4], [-6.53, 7.6, 16.4], [-6.39, 4.53, 16.4], [-8.35, 2.01, 16.4], [-6.63, 9.47, 16.4], [-8.39, 7.13, 16.4], [-11.18, 10.11, 18.0], [-9.28, 7.68, 18.0], [-11.15, 5.11, 18.0], [-9.32, 2.54, 18.0], [-9.19, 9.58, 18.0], [-11.14, 7.07, 18.0], [-9.43, 4.41, 18.0], [-11.18, 2.08, 18.0], [-8.4, 5.03, 19.63], [-6.48, 2.62, 19.55], [-8.36, 0.03, 19.6], [-6.52, 7.6, 19.57], [-6.4, 4.53, 19.59], [-8.35, 2.0, 19.56], [-6.63, 9.47, 19.63], [-8.37, 7.1, 19.54], [-0.05, 10.1, 21.35], [-9.29, 7.64, 21.06], [-11.17, 5.07, 21.22], [-9.35, 2.5, 21.08], [-9.24, 9.54, 21.2], [-11.15, 7.03, 21.16], [-9.43, 4.37, 21.31], [-0.02, 2.06, 21.08], [-8.39, 5.01, 22.92], [-6.45, 2.57, 22.66], [-8.37, 10.06, 22.79], [-6.45, 7.57, 22.73], [-6.44, 4.47, 22.74], [-8.28, 1.89, 22.65], [-6.65, 9.43, 22.87], [-8.29, 7.05, 22.61], [-0.21, 10.09, 24.67], [-9.47, 7.65, 23.81], [-11.07, 5.0, 24.35], [-9.48, 2.44, 23.86], [-9.33, 9.34, 24.42], [-10.96, 6.77, 24.1], [-9.44, 4.09, 24.56], [-11.04, 1.7, 23.88], [-9.15, 0.76, 43.97], [-7.85, 2.29, 44.61], [-6.68, 0.89, 43.34], [-10.24, 4.32, 42.94], [-8.41, 3.03, 42.58], [-6.79, 9.44, 41.77], [-10.63, 0.6, 41.16], [-8.93, 1.92, 40.65], [-7.26, 0.56, 39.93], [-11.11, 4.42, 39.35], [-9.42, 3.04, 38.75], [-7.77, 9.48, 38.08], [-6.08, 3.09, 37.54], [-10.0, 1.88, 36.89], [-8.31, 0.57, 36.26], [-6.62, 1.89, 35.71], [-10.54, 3.06, 35.03], [-8.84, 9.48, 34.44], [-7.15, 3.04, 33.83], [-11.09, 1.9, 33.16], [-9.4, 0.57, 32.62], [-7.72, 1.88, 31.97], [-6.01, 0.6, 31.4], [-9.89, 4.42, 30.76], [-8.27, 2.97, 30.01], [-6.55, 9.5, 29.64], [-10.19, 0.68, 28.94], [-8.7, 2.06, 27.93], [-6.85, 0.76, 27.87], [-11.09, 4.54, 26.96], [-9.03, 3.82, 26.33], [-6.94, 9.18, 26.47], [-3.56, 8.34, 43.97], [-2.25, 9.87, 44.61], [-1.09, 8.47, 43.34], [-4.65, 1.8, 42.94], [-2.82, 0.51, 42.58], [-1.2, 6.91, 41.77], [-5.04, 8.19, 41.16], [-3.34, 9.5, 40.65], [-1.67, 8.14, 39.93], [-5.52, 1.89, 39.35], [-3.83, 0.52, 38.75], [-2.17, 6.96, 38.08], [-0.49, 0.57, 37.54], [-4.41, 9.46, 36.89], [-2.72, 8.15, 36.26], [-1.03, 9.48, 35.71], [-4.95, 0.53, 35.03], [-3.25, 6.95, 34.44], [-1.56, 0.52, 33.83], [-5.49, 9.48, 33.16], [-3.8, 8.15, 32.62], [-2.13, 9.46, 31.97], [-0.42, 8.18, 31.33], [-4.29, 1.87, 30.82], [-2.58, 0.56, 30.1], [-0.88, 6.87, 29.57], [-4.8, 8.2, 29.08], [-3.02, 9.38, 28.32], [-1.42, 7.98, 27.72], [-5.05, 1.71, 27.09], [-3.48, 0.2, 26.34], [-2.12, 6.86, 25.89], [-9.15, 5.82, 43.97], [-7.85, 7.34, 44.61], [-6.68, 5.95, 43.34], [-10.24, 9.38, 42.94], [-8.41, 8.09, 42.58], [-6.79, 4.38, 41.77], [-10.63, 5.66, 41.16], [-8.93, 6.97, 40.65], [-7.26, 5.62, 39.93], [-11.11, 9.48, 39.35], [-9.42, 8.1, 38.75], [-7.77, 4.43, 38.08], [-6.08, 8.15, 37.54], [-10.0, 6.93, 36.89], [-8.31, 5.63, 36.26], [-6.62, 6.95, 35.71], [-10.54, 8.11, 35.03], [-8.84, 4.42, 34.44], [-7.15, 8.1, 33.83], [-11.08, 6.96, 33.16], [-9.4, 5.62, 32.62], [-7.72, 6.93, 31.97], [-6.03, 5.62, 31.35], [-9.86, 9.46, 30.77], [-8.26, 7.99, 29.95], [-6.54, 4.4, 29.56], [-10.28, 5.65, 28.86], [-8.74, 7.0, 27.94], [-6.85, 5.81, 27.8], [-10.96, 9.47, 27.2], [-9.05, 8.86, 26.23], [-6.87, 4.32, 26.15], [-3.56, 3.29, 43.97], [-2.25, 4.81, 44.61], [-1.09, 3.42, 43.34], [-4.65, 6.85, 42.94], [-2.82, 5.56, 42.58], [-1.2, 1.86, 41.77], [-5.04, 3.13, 41.16], [-3.34, 4.44, 40.65], [-1.67, 3.09, 39.93], [-5.52, 6.95, 39.35], [-3.83, 5.57, 38.75], [-2.17, 1.9, 38.08], [-0.49, 5.62, 37.54], [-4.41, 4.41, 36.89], [-2.72, 3.1, 36.26], [-1.03, 4.42, 35.71], [-4.95, 5.59, 35.03], [-3.25, 1.89, 34.44], [-1.56, 5.57, 33.83], [-5.49, 4.43, 33.16], [-3.81, 3.09, 32.62], [-2.13, 4.41, 31.97], [-0.42, 3.13, 31.34], [-4.3, 6.91, 30.85], [-2.64, 5.57, 30.1], [-0.84, 1.87, 29.54], [-4.86, 2.99, 28.95], [-3.08, 4.28, 28.32], [-1.39, 3.02, 27.7], [-5.04, 6.85, 27.28], [-3.65, 5.3, 26.41], [-1.99, 1.81, 25.89]], "relaxed_positions_A": [[-2.88, 4.99, 6.59], [-1.11, 2.71, 7.17], [-2.58, 0.13, 7.04], [-1.18, 7.66, 7.07], [-0.95, 4.47, 6.87], [-2.73, 1.93, 6.96], [-1.04, 9.41, 6.67], [-2.81, 6.93, 6.95], [-5.57, 10.06, 8.27], [-3.72, 7.6, 8.41], [-5.61, 5.1, 8.36], [-3.76, 2.55, 8.41], [-3.59, 9.51, 8.4], [-5.59, 7.06, 8.42], [-3.86, 4.41, 8.28], [-5.59, 2.03, 8.46], [-2.82, 5.04, 9.94], [-0.91, 2.62, 10.05], [-2.75, 0.04, 10.01], [-0.96, 7.6, 10.04], [-0.82, 4.52, 10.01], [-2.77, 2.01, 10.02], [-1.01, 9.48, 9.94], [-2.81, 7.12, 10.03], [-5.59, 10.11, 11.6], [-3.69, 7.68, 11.6], [-5.56, 5.11, 11.6], [-3.73, 2.54, 11.6], [-3.59, 9.58, 11.6], [-5.55, 7.07, 11.6], [-3.83, 4.41, 11.6], [-5.59, 2.08, 11.6], [-2.79, 5.05, 13.2], [-0.89, 2.63, 13.2], [-2.76, 0.05, 13.2], [-0.93, 7.6, 13.2], [-0.8, 4.53, 13.2], [-2.76, 2.01, 13.2], [-1.04, 9.47, 13.2], [-2.79, 7.13, 13.2], [-5.59, 10.11, 14.8], [-3.69, 7.68, 14.8], [-5.56, 5.11, 14.8], [-3.73, 2.54, 14.8], [-3.59, 9.58, 14.8], [-5.55, 7.07, 14.8], [-3.83, 4.41, 14.8], [-5.59, 2.08, 14.8], [-2.79, 5.05, 16.4], [-0.89, 2.63, 16.4], [-2.76, 0.05, 16.4], [-0.93, 7.6, 16.4], [-0.8, 4.53, 16.4], [-2.76, 2.01, 16.4], [-1.04, 9.47, 16.4], [-2.79, 7.13, 16.4], [-5.59, 10.11, 18.0], [-3.69, 7.68, 18.0], [-5.56, 5.11, 18.0], [-3.73, 2.54, 18.0], [-3.59, 9.58, 18.0], [-5.55, 7.07, 18.0], [-3.83, 4.41, 18.0], [-5.59, 2.08, 18.0], [-2.81, 5.04, 19.65], [-0.92, 2.62, 19.55], [-2.75, 0.05, 19.64], [-0.94, 7.61, 19.6], [-0.81, 4.53, 19.61], [-2.77, 2.02, 19.6], [-1.01, 9.49, 19.67], [-2.79, 7.12, 19.59], [-5.6, 0.0, 21.27], [-3.68, 7.65, 21.18], [-5.56, 5.11, 21.19], [-3.75, 2.54, 21.2], [-3.6, 9.57, 21.26], [-5.53, 7.06, 21.11], [-3.81, 4.43, 21.33], [-5.58, 2.06, 21.07], [-2.86, 5.04, 23.03], [-0.95, 2.54, 22.67], [-2.82, 0.03, 22.92], [-0.94, 7.49, 22.8], [-0.87, 4.41, 22.87], [-2.77, 1.99, 22.79], [-1.12, 9.34, 23.01], [-2.78, 7.08, 22.76], [-5.75, 0.06, 24.54], [-3.76, 7.69, 24.3], [-5.62, 5.13, 24.29], [-3.82, 2.57, 24.33], [-3.7, 9.55, 24.62], [-5.39, 6.91, 24.08], [-3.94, 4.39, 24.8], [-5.45, 1.9, 23.99], [-8.47, 4.99, 6.59], [-6.7, 2.71, 7.17], [-8.17, 0.13, 7.04], [-6.78, 7.66, 7.07], [-6.54, 4.47, 6.87], [-8.33, 1.93, 6.96], [-6.63, 9.41, 6.67], [-8.4, 6.93, 6.95], [-11.16, 10.06, 8.27], [-9.32, 7.6, 8.41], [-0.02, 5.1, 8.36], [-9.35, 2.55, 8.41], [-9.18, 9.51, 8.4], [-11.18, 7.06, 8.42], [-9.46, 4.41, 8.28], [-11.18, 2.03, 8.46], [-8.41, 5.04, 9.94], [-6.5, 2.62, 10.05], [-8.34, 0.04, 10.01], [-6.55, 7.6, 10.04], [-6.41, 4.52, 10.01], [-8.36, 2.01, 10.02], [-6.6, 9.48, 9.94], [-8.4, 7.12, 10.03], [-11.18, 10.11, 11.6], [-9.28, 7.68, 11.6], [-11.15, 5.11, 11.6], [-9.32, 2.54, 11.6], [-9.19, 9.58, 11.6], [-11.14, 7.07, 11.6], [-9.43, 4.41, 11.6], [-11.18, 2.08, 11.6], [-8.39, 5.05, 13.2], [-6.48, 2.63, 13.2], [-8.35, 0.05, 13.2], [-6.53, 7.6, 13.2], [-6.39, 4.53, 13.2], [-8.35, 2.01, 13.2], [-6.63, 9.47, 13.2], [-8.39, 7.13, 13.2], [-11.18, 10.11, 14.8], [-9.28, 7.68, 14.8], [-11.15, 5.11, 14.8], [-9.32, 2.54, 14.8], [-9.19, 9.58, 14.8], [-11.14, 7.07, 14.8], [-9.43, 4.41, 14.8], [-11.18, 2.08, 14.8], [-8.39, 5.05, 16.4], [-6.48, 2.63, 16.4], [-8.35, 0.05, 16.4], [-6.53, 7.6, 16.4], [-6.39, 4.53, 16.4], [-8.35, 2.01, 16.4], [-6.63, 9.47, 16.4], [-8.39, 7.13, 16.4], [-11.18, 10.11, 18.0], [-9.28, 7.68, 18.0], [-11.15, 5.11, 18.0], [-9.32, 2.54, 18.0], [-9.19, 9.58, 18.0], [-11.14, 7.07, 18.0], [-9.43, 4.41, 18.0], [-11.18, 2.08, 18.0], [-8.4, 5.02, 19.65], [-6.48, 2.62, 19.55], [-8.36, 0.04, 19.61], [-6.52, 7.6, 19.57], [-6.41, 4.53, 19.59], [-8.35, 2.01, 19.56], [-6.62, 9.48, 19.63], [-8.37, 7.09, 19.54], [-0.05, 10.1, 21.39], [-9.29, 7.63, 21.07], [-11.17, 5.07, 21.25], [-9.35, 2.5, 21.1], [-9.24, 9.53, 21.2], [-11.15, 7.03, 21.16], [-9.42, 4.37, 21.32], [-0.02, 2.06, 21.07], [-8.4, 4.99, 22.97], [-6.45, 2.57, 22.66], [-8.37, 10.05, 22.81], [-6.45, 7.56, 22.74], [-6.45, 4.46, 22.74], [-8.27, 1.87, 22.64], [-6.65, 9.41, 22.88], [-8.28, 7.03, 22.6], [-0.21, 10.07, 24.67], [-9.46, 7.63, 23.82], [-11.09, 4.98, 24.39], [-9.48, 2.39, 23.88], [-9.33, 9.33, 24.43], [-10.93, 6.74, 24.07], [-9.47, 4.04, 24.57], [-11.02, 1.62, 23.79], [-9.13, 0.74, 44.0], [-7.82, 2.27, 44.64], [-6.66, 0.87, 43.38], [-10.22, 4.31, 42.97], [-8.39, 3.02, 42.61], [-6.77, 9.42, 41.8], [-10.61, 0.59, 41.19], [-8.91, 1.9, 40.68], [-7.24, 0.54, 39.96], [-11.09, 4.41, 39.38], [-9.4, 3.03, 38.78], [-7.74, 9.47, 38.11], [-6.06, 3.08, 37.57], [-9.97, 1.86, 36.92], [-8.29, 0.55, 36.29], [-6.6, 1.88, 35.74], [-10.52, 3.04, 35.06], [-8.81, 9.46, 34.47], [-7.13, 3.03, 33.86], [-11.06, 1.88, 33.2], [-9.37, 0.55, 32.65], [-7.7, 1.86, 32.01], [-5.99, 0.58, 31.42], [-9.87, 4.41, 30.79], [-8.26, 2.95, 30.05], [-6.53, 9.49, 29.65], [-10.19, 0.69, 28.98], [-8.71, 2.05, 27.93], [-6.84, 0.77, 27.91], [-11.1, 4.54, 26.98], [-9.05, 3.8, 26.36], [-6.97, 9.21, 26.48], [-3.54, 8.33, 44.0], [-2.23, 9.85, 44.64], [-1.06, 8.46, 43.38], [-4.62, 1.78, 42.97], [-2.79, 0.49, 42.61], [-1.17, 6.9, 41.8], [-5.02, 8.17, 41.19], [-3.31, 9.48, 40.68], [-1.64, 8.13, 39.96], [-5.5, 1.88, 39.38], [-3.81, 0.5, 38.78], [-2.15, 6.94, 38.11], [-0.46, 0.55, 37.57], [-4.38, 9.45, 36.92], [-2.7, 8.14, 36.29], [-1.0, 9.46, 35.74], [-4.93, 0.51, 35.06], [-3.22, 6.93, 34.47], [-1.53, 0.5, 33.86], [-5.47, 9.47, 33.2], [-3.78, 8.13, 32.65], [-2.11, 9.45, 32.01], [-0.4, 8.16, 31.37], [-4.28, 1.86, 30.84], [-2.57, 0.55, 30.15], [-0.88, 6.87, 29.59], [-4.77, 8.17, 29.09], [-3.01, 9.38, 28.33], [-1.43, 7.97, 27.74], [-5.05, 1.71, 27.07], [-3.47, 0.19, 26.36], [-2.11, 6.84, 25.89], [-9.13, 5.8, 44.0], [-7.82, 7.32, 44.64], [-6.66, 5.93, 43.38], [-10.22, 9.36, 42.97], [-8.39, 8.07, 42.61], [-6.77, 4.37, 41.8], [-10.61, 5.64, 41.19], [-8.91, 6.96, 40.68], [-7.24, 5.6, 39.96], [-11.09, 9.46, 39.38], [-9.4, 8.08, 38.78], [-7.74, 4.41, 38.11], [-6.06, 8.13, 37.57], [-9.97, 6.92, 36.92], [-8.29, 5.61, 36.29], [-6.6, 6.93, 35.74], [-10.52, 8.1, 35.06], [-8.81, 4.41, 34.47], [-7.13, 8.08, 33.86], [-11.06, 6.94, 33.2], [-9.37, 5.61, 32.65], [-7.7, 6.92, 32.01], [-6.02, 5.6, 31.38], [-9.85, 9.45, 30.8], [-8.25, 7.98, 30.0], [-6.53, 4.39, 29.57], [-10.28, 5.66, 28.91], [-8.75, 7.0, 27.96], [-6.85, 5.81, 27.84], [-10.98, 9.47, 27.21], [-9.07, 8.83, 26.26], [-6.91, 4.35, 26.14], [-3.54, 3.27, 44.0], [-2.23, 4.8, 44.64], [-1.06, 3.4, 43.38], [-4.62, 6.83, 42.97], [-2.79, 5.54, 42.61], [-1.17, 1.84, 41.8], [-5.02, 3.11, 41.19], [-3.31, 4.43, 40.68], [-1.64, 3.07, 39.96], [-5.5, 6.93, 39.38], [-3.81, 5.55, 38.78], [-2.15, 1.88, 38.11], [-0.46, 5.61, 37.57], [-4.38, 4.39, 36.92], [-2.7, 3.08, 36.29], [-1.0, 4.4, 35.74], [-4.93, 5.57, 35.06], [-3.22, 1.88, 34.47], [-1.53, 5.55, 33.86], [-5.47, 4.41, 33.2], [-3.78, 3.08, 32.65], [-2.11, 4.39, 32.01], [-0.4, 3.11, 31.38], [-4.29, 6.9, 30.87], [-2.62, 5.56, 30.14], [-0.84, 1.87, 29.56], [-4.84, 2.98, 28.96], [-3.08, 4.28, 28.35], [-1.4, 3.01, 27.73], [-5.05, 6.86, 27.26], [-3.67, 5.28, 26.43], [-1.98, 1.8, 25.89]], "largest_force_eV_per_A": 0.04}, "notes_on_the_results": {"warnings": ["In the slab of CuAlS₂, the elements' potentials have shifted from the bulk's by amounts that differ by 0.32 eV, and their mean places its edges."]}, "run_times": ["structure search with the learned potential PET-MAD and D3 (320 atoms): 904 s on 16 vCPUs (Intel Xeon).", "r²SCAN+rVV10 potentials and edges of a bulk crystal in our DFT code, 2 runs (8 atoms): 4 to 6 s each on 16 vCPUs (AMD EPYC).", "HSE06 band edges of a bulk crystal in our DFT code, 2 runs (8 atoms): 8 to 15 s each on 16 vCPUs (AMD EPYC).", "r²SCAN+rVV10 relaxation of a slab in our DFT code, 5 runs (128 to 320 atoms): 147 to 3,207 s each on 16 vCPUs (Intel Xeon).", "r²SCAN+rVV10 single point of a slab in our DFT code, 5 runs (128 to 320 atoms): 50 to 584 s each on 16 vCPUs (Intel Xeon)."]}